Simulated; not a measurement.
{"material": "amorphous Si₄₉La₂₉Sc₂₂ oxynitride with 12% N", "family": "silicate, aluminate and oxynitride glasses", "design": {"Al": 0, "Mg": 0, "Sr": 0, "La": 29, "Y": 0, "Sc": 22, "Ta": 0, "Ti": 0, "nitrogen": 12}, "nominal_atomic_percent": {"Si": 18.52, "La": 10.96, "Sc": 8.31, "O": 54.74, "N": 7.46}, "method": "One small cell of this glass, which a learned potential quenched from the melt. r²SCAN in the DFT code relaxed the atoms without spin, in a cell whose volume the potential had set, and HSE06 was run on the result. A gap lies between a cell's highest filled and lowest empty levels at Γ, so tail and defect states count. The formation energy is from the elements' crystals and O₂ and N₂ molecules, with no correction. The quench is many orders of magnitude faster than any real melt's, and the glass has no hydrogen or pores, so a deposited film may be denser or lighter. This composition may crystallise, unmix or lose nitrogen when it is really melted.", "check_against_measurements": "None of these values has been checked against measurements.", "atoms_in_the_cell": {"La": 9, "N": 6, "O": 45, "Sc": 7, "Si": 15}, "shows_crystalline_order": false, "formation_energy_ev_per_atom": -3.129, "r2scan_gap_ev": 3.47, "hse06_gap_ev": 4.597, "relaxation": {"converged": true, "steps": 9, "energy_change_ev": -0.12, "largest_force_left_ev_per_angstrom": 0.02}, "structure_from_the_learned_potential": {"cubic_cell_side_angstrom": 10.4, "positions_angstrom": {"La": [[7.289, 6.693, 6.079], [8.896, 5.421, 2.254], [10.122, 9.232, 7.501], [6.311, 2.354, 0.545], [5.717, 8.057, 2.492], [6.204, 0.437, 7.334], [9.628, 2.766, 5.764], [9.256, 9.512, 1.324], [2.279, 1.791, 8.866]], "N": [[0.363, 1.643, 2.412], [3.75, 0.649, 6.858], [8.888, 0.772, 4.32], [1.609, 7.0, 4.264], [10.156, 8.259, 9.658], [8.918, 5.589, 10.009]], "O": [[3.471, 2.801, 5.058], [2.456, 7.258, 1.626], [5.317, 9.19, 0.331], [1.094, 9.273, 2.608], [7.905, 8.813, 3.188], [4.823, 4.119, 10.186], [3.099, 5.921, 6.052], [1.563, 4.181, 2.72], [8.605, 2.979, 9.424], [7.829, 4.303, 6.369], [5.748, 3.381, 7.739], [5.86, 3.169, 2.916], [5.411, 5.918, 8.242], [9.257, 6.33, 4.733], [8.953, 3.337, 3.464], [5.611, 4.662, 5.188], [3.265, 4.007, 8.127], [10.256, 7.178, 2.095], [3.045, 0.59, 4.175], [2.289, 2.383, 0.841], [8.118, 1.353, 1.739], [4.094, 5.081, 2.992], [7.915, 9.094, 5.895], [8.723, 1.204, 7.335], [2.784, 8.58, 6.134], [7.494, 0.669, 9.492], [7.864, 7.541, 8.27], [7.703, 7.812, 0.412], [4.64, 0.788, 1.9], [0.83, 4.72, 5.572], [0.409, 6.975, 6.822], [5.073, 6.682, 0.672], [1.329, 1.586, 6.278], [10.296, 0.814, 9.356], [6.685, 5.811, 3.125], [4.576, 1.124, 9.672], [4.863, 8.845, 7.913], [0.445, 4.036, 8.482], [10.387, 3.818, 0.726], [2.168, 9.418, 8.42], [6.161, 10.268, 4.34], [6.3, 2.136, 5.603], [2.746, 9.983, 0.536], [2.425, 6.332, 9.484], [4.476, 7.526, 4.392]], "Sc": [[2.627, 4.535, 4.432], [2.15, 0.554, 2.329], [5.069, 1.49, 3.927], [3.544, 5.584, 0.884], [1.855, 5.445, 7.759], [1.807, 8.136, 10.094], [5.89, 7.585, 9.467]], "Si": [[4.78, 4.459, 8.58], [2.81, 1.377, 5.621], [3.106, 7.313, 5.187], [3.426, 9.442, 7.351], [8.846, 1.412, 8.958], [1.054, 3.025, 1.698], [9.722, 4.205, 9.651], [6.374, 3.606, 6.227], [9.129, 1.772, 2.963], [0.355, 6.298, 5.327], [1.28, 7.654, 2.697], [8.778, 7.216, 9.662], [5.584, 4.669, 3.506], [7.782, 9.901, 4.434], [4.319, 0.029, 0.455]]}}, "structure_relaxed_by_dft": {"cubic_cell_side_angstrom": 10.4, "positions_angstrom": {"La": [[7.317, 6.666, 6.117], [8.932, 5.415, 2.286], [10.208, 9.286, 7.468], [6.336, 2.364, 0.545], [5.713, 8.064, 2.488], [6.232, 0.424, 7.331], [9.643, 2.762, 5.77], [9.267, 9.521, 1.338], [2.264, 1.832, 8.92]], "N": [[0.364, 1.613, 2.412], [3.76, 0.66, 6.852], [8.893, 0.742, 4.322], [1.598, 6.985, 4.257], [10.168, 8.265, 9.625], [8.94, 5.602, 10.019]], "O": [[3.385, 2.84, 5.095], [2.468, 7.252, 1.61], [5.308, 9.174, 0.309], [1.105, 9.262, 2.595], [7.902, 8.79, 3.187], [4.836, 4.13, 10.167], [3.11, 5.957, 6.058], [1.465, 4.183, 2.762], [8.602, 2.987, 9.404], [7.793, 4.278, 6.392], [5.71, 3.365, 7.714], [5.855, 3.161, 2.91], [5.404, 5.923, 8.223], [9.254, 6.317, 4.728], [8.971, 3.315, 3.477], [5.587, 4.652, 5.171], [3.251, 4.035, 8.137], [10.274, 7.178, 2.077], [3.066, 0.617, 4.177], [2.292, 2.445, 0.866], [8.123, 1.35, 1.75], [4.085, 5.073, 2.964], [7.918, 9.086, 5.908], [8.732, 1.19, 7.344], [2.736, 8.608, 6.134], [7.513, 0.673, 9.498], [7.836, 7.53, 8.285], [7.72, 7.827, 0.412], [4.675, 0.759, 1.906], [0.832, 4.72, 5.591], [0.413, 6.968, 6.813], [5.095, 6.657, 0.654], [1.305, 1.516, 6.289], [10.312, 0.847, 9.358], [6.677, 5.793, 3.112], [4.599, 1.127, 9.689], [4.853, 8.843, 7.897], [0.481, 4.025, 8.518], [10.343, 3.784, 0.746], [2.188, 9.437, 8.433], [6.167, 10.234, 4.339], [6.286, 2.119, 5.576], [2.755, 10.012, 0.548], [2.46, 6.376, 9.471], [4.418, 7.608, 4.354]], "Sc": [[2.597, 4.55, 4.405], [2.147, 0.54, 2.357], [5.099, 1.439, 3.905], [3.559, 5.588, 0.862], [1.855, 5.461, 7.759], [1.819, 8.155, 10.096], [5.87, 7.572, 9.446]], "Si": [[4.784, 4.46, 8.564], [2.796, 1.388, 5.633], [3.082, 7.334, 5.189], [3.428, 9.457, 7.341], [8.856, 1.422, 8.958], [1.028, 3.022, 1.715], [9.727, 4.203, 9.661], [6.339, 3.592, 6.205], [9.133, 1.753, 2.983], [0.349, 6.288, 5.327], [1.294, 7.639, 2.684], [8.778, 7.223, 9.658], [5.575, 4.662, 3.489], [7.798, 9.873, 4.441], [4.33, 0.028, 0.457]]}}, "run_times": ["a learned potential's quench at 7 K/ps in LAMMPS, 4 melts to a run, 4 runs (397 to 402 atoms): 2,576 to 5,337 s each on 4 vCPUs (AMD EPYC, Intel Xeon).", "a learned potential's quench of 6 small cells in LAMMPS (82 atoms): 273 s on 4 vCPUs (AMD EPYC).", "r²SCAN relaxation, 6 runs (77 to 82 atoms): 35 to 75 s each on 16 vCPUs (AMD EPYC).", "r²SCAN single point, 6 runs (77 to 82 atoms): 11 to 13 s each on 16 vCPUs (AMD EPYC, Intel Xeon).", "HSE06 single point, 6 runs (77 to 82 atoms): 21 to 33 s each on 16 vCPUs (AMD EPYC, Intel Xeon)."]}